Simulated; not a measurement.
{"series": "Diffusion of the Al interstitial along grain boundaries of Al3Sc (L12)", "what_changes": "the boundary", "about": "These values are gathered from the members' own records, and the series may have further members that aren't given here. A pair of members is compared in the methods that have both. The methods disagree on it if two put it in opposite orders, each by more than any stated margin, and it's otherwise too close to tell if one is within that margin. Signs are counted likewise. A percentage is null where the mean size is within the margin. Agreement between methods doesn't show that they're right.", "quantities": [{"quantity": "migration barrier in the easiest direction, in eV", "methods_and_checks": ["r²SCAN forms and saddles in the DFT code, from a learned potential's search, with the other methods as single points on those structures, scaled to their own lattices. They're at 0 K, with one defect in a small periodic cell. Each migration barrier counts from the lowest state in its own cell, so a boundary that binds the mover can have a higher one than the crystal and still carry more. A migration barrier leaves out the cost of forming the defect. Antisites weren't sought beside a guest, while one of the host's own defects stands for any small group that was found with that atom less or more. Too few measurements could be compared to pass or fail our migration barriers in conducting compounds. The mean error of r²SCAN was 1.56 eV for 3 loosely measured activation energies of guests in films of TiN (205% of their size, with all of ours too high). Such measurements disagree widely, and a film may have open gaps between its grains."], "members": [{"member": "Σ11 (113)[1-10] symmetric tilt boundary", "r²SCAN": 0.8, "PBEsol": 0.71, "RPBE": 0.74}, {"member": "Σ5 (210)[001] symmetric tilt boundary", "r²SCAN": 0.21, "PBEsol": 0.29, "RPBE": 0.24}, {"member": "Σ3 (112)[1-10] symmetric tilt boundary", "r²SCAN": 0.6, "PBEsol": 0.67, "RPBE": 0.51}, {"member": "Σ5 (310)[001] symmetric tilt boundary", "r²SCAN": 0.02, "PBEsol": 0.02, "RPBE": 0.02}], "agreement": {"margin": 0.05, "all methods": {"on_each_member's_sign": {"agree": 3, "disagree": 0, "too_close_to_tell": 1}, "on_each_pair's_order": {"agree": 5, "disagree": 0, "too_close_to_tell": 1}}, "PBEsol against r²SCAN": {"on_each_member's_sign": {"agree": 3, "disagree": 0, "too_close_to_tell": 1}, "on_each_pair's_order": {"agree": 5, "disagree": 0, "too_close_to_tell": 1}, "mean_difference": 0.015, "mean_absolute_difference_as_percent_of_the_mean_size": 14.7, "mean_absolute_difference_in_changes_between_members_as_percent_of_their_mean_size": 21.2}, "RPBE against r²SCAN": {"on_each_member's_sign": {"agree": 3, "disagree": 0, "too_close_to_tell": 1}, "on_each_pair's_order": {"agree": 6, "disagree": 0}, "mean_difference": -0.03, "mean_absolute_difference_as_percent_of_the_mean_size": 11.0, "mean_absolute_difference_in_changes_between_members_as_percent_of_their_mean_size": 15.4}}}, {"quantity": "segregation energy of the lowest state, in eV (negative where it's bound)", "methods_and_checks": ["r²SCAN forms and saddles in the DFT code, from a learned potential's search, with the other methods as single points on those structures, scaled to their own lattices. They're at 0 K, with one defect in a small periodic cell. Each migration barrier counts from the lowest state in its own cell, so a boundary that binds the mover can have a higher one than the crystal and still carry more. A migration barrier leaves out the cost of forming the defect. Antisites weren't sought beside a guest, while one of the host's own defects stands for any small group that was found with that atom less or more. Too few measurements could be compared to pass or fail our migration barriers in conducting compounds. The mean error of r²SCAN was 1.56 eV for 3 loosely measured activation energies of guests in films of TiN (205% of their size, with all of ours too high). Such measurements disagree widely, and a film may have open gaps between its grains."], "members": [{"member": "Σ11 (113)[1-10] symmetric tilt boundary", "r²SCAN": -1.59, "PBEsol": -1.48, "RPBE": -1.47}, {"member": "Σ5 (210)[001] symmetric tilt boundary", "r²SCAN": -2.58, "PBEsol": -2.93, "RPBE": -2.45}, {"member": "Σ3 (112)[1-10] symmetric tilt boundary", "r²SCAN": -2.15, "PBEsol": -2.19, "RPBE": -1.92}, {"member": "Σ5 (310)[001] symmetric tilt boundary", "r²SCAN": -2.32, "PBEsol": -2.41, "RPBE": -2.12}], "agreement": {"margin": 0.05, "all methods": {"on_each_member's_sign": {"agree": 4, "disagree": 0}, "on_each_pair's_order": {"agree": 6, "disagree": 0}}, "PBEsol against r²SCAN": {"on_each_member's_sign": {"agree": 4, "disagree": 0}, "on_each_pair's_order": {"agree": 6, "disagree": 0}, "mean_difference": -0.0925, "mean_absolute_difference_as_percent_of_the_mean_size": 6.8, "mean_absolute_difference_in_changes_between_members_as_percent_of_their_mean_size": 45.5}, "RPBE against r²SCAN": {"on_each_member's_sign": {"agree": 4, "disagree": 0}, "on_each_pair's_order": {"agree": 6, "disagree": 0}, "mean_difference": 0.17, "mean_absolute_difference_as_percent_of_the_mean_size": 7.9, "mean_absolute_difference_in_changes_between_members_as_percent_of_their_mean_size": 12.7}}}, {"quantity": "migration barrier in the easiest direction less the perfect crystal's, in eV", "methods_and_checks": ["r²SCAN forms and saddles in the DFT code, from a learned potential's search, with the other methods as single points on those structures, scaled to their own lattices. They're at 0 K, with one defect in a small periodic cell. Each migration barrier counts from the lowest state in its own cell, so a boundary that binds the mover can have a higher one than the crystal and still carry more. A migration barrier leaves out the cost of forming the defect. Antisites weren't sought beside a guest, while one of the host's own defects stands for any small group that was found with that atom less or more. Too few measurements could be compared to pass or fail our migration barriers in conducting compounds. The mean error of r²SCAN was 1.56 eV for 3 loosely measured activation energies of guests in films of TiN (205% of their size, with all of ours too high). Such measurements disagree widely, and a film may have open gaps between its grains."], "members": [{"member": "Σ11 (113)[1-10] symmetric tilt boundary", "r²SCAN": 0.72, "PBEsol": 0.67, "RPBE": 0.68}, {"member": "Σ5 (210)[001] symmetric tilt boundary", "r²SCAN": 0.14, "PBEsol": 0.25, "RPBE": 0.18}, {"member": "Σ3 (112)[1-10] symmetric tilt boundary", "r²SCAN": 0.52, "PBEsol": 0.63, "RPBE": 0.46}, {"member": "Σ5 (310)[001] symmetric tilt boundary", "r²SCAN": -0.05, "PBEsol": -0.02, "RPBE": -0.03}], "agreement": {"margin": 0.05, "all methods": {"on_each_member's_sign": {"agree": 3, "disagree": 0, "too_close_to_tell": 1}, "on_each_pair's_order": {"agree": 5, "disagree": 0, "too_close_to_tell": 1}}, "PBEsol against r²SCAN": {"on_each_member's_sign": {"agree": 3, "disagree": 0, "too_close_to_tell": 1}, "on_each_pair's_order": {"agree": 5, "disagree": 0, "too_close_to_tell": 1}, "mean_difference": 0.05, "mean_absolute_difference_as_percent_of_the_mean_size": 21.0, "mean_absolute_difference_in_changes_between_members_as_percent_of_their_mean_size": 20.8}, "RPBE against r²SCAN": {"on_each_member's_sign": {"agree": 3, "disagree": 0, "too_close_to_tell": 1}, "on_each_pair's_order": {"agree": 6, "disagree": 0}, "mean_difference": -0.01, "mean_absolute_difference_as_percent_of_the_mean_size": 11.2, "mean_absolute_difference_in_changes_between_members_as_percent_of_their_mean_size": 13.4}}}, {"quantity": "activation energy of that mover's dilute flux in the easiest direction less the perfect crystal's, in eV (with the segregation energy counted)", "methods_and_checks": ["r²SCAN forms and saddles in the DFT code, from a learned potential's search, with the other methods as single points on those structures, scaled to their own lattices. They're at 0 K, with one defect in a small periodic cell. Each migration barrier counts from the lowest state in its own cell, so a boundary that binds the mover can have a higher one than the crystal and still carry more. A migration barrier leaves out the cost of forming the defect. Antisites weren't sought beside a guest, while one of the host's own defects stands for any small group that was found with that atom less or more. Too few measurements could be compared to pass or fail our migration barriers in conducting compounds. The mean error of r²SCAN was 1.56 eV for 3 loosely measured activation energies of guests in films of TiN (205% of their size, with all of ours too high). Such measurements disagree widely, and a film may have open gaps between its grains."], "members": [{"member": "Σ11 (113)[1-10] symmetric tilt boundary", "r²SCAN": -0.86, "PBEsol": -0.81, "RPBE": -0.79}, {"member": "Σ5 (210)[001] symmetric tilt boundary", "r²SCAN": -2.44, "PBEsol": -2.68, "RPBE": -2.27}, {"member": "Σ3 (112)[1-10] symmetric tilt boundary", "r²SCAN": -1.63, "PBEsol": -1.56, "RPBE": -1.46}, {"member": "Σ5 (310)[001] symmetric tilt boundary", "r²SCAN": -2.37, "PBEsol": -2.42, "RPBE": -2.16}], "agreement": {"margin": 0.05, "all methods": {"on_each_member's_sign": {"agree": 4, "disagree": 0}, "on_each_pair's_order": {"agree": 6, "disagree": 0}}, "PBEsol against r²SCAN": {"on_each_member's_sign": {"agree": 4, "disagree": 0}, "on_each_pair's_order": {"agree": 6, "disagree": 0}, "mean_difference": -0.0425, "mean_absolute_difference_as_percent_of_the_mean_size": 5.6, "mean_absolute_difference_in_changes_between_members_as_percent_of_their_mean_size": 18.8}, "RPBE against r²SCAN": {"on_each_member's_sign": {"agree": 4, "disagree": 0}, "on_each_pair's_order": {"agree": 6, "disagree": 0}, "mean_difference": 0.155, "mean_absolute_difference_as_percent_of_the_mean_size": 8.5, "mean_absolute_difference_in_changes_between_members_as_percent_of_their_mean_size": 7.7}}}]}